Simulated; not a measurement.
{"series": "On bare β-Ga₂O₃(010), a compound of C hands one Cl to one Ga atom, while the rest of it bonds to an O atom", "what_changes": "the ligands that stay", "about": "These values are gathered from the members' own records, and the series may have further members that aren't given here. A pair of members is compared in the methods that have both. The methods disagree on it if two put it in opposite orders, each by more than any stated margin, and it's otherwise too close to tell if one is within that margin. Signs are counted likewise. A percentage is null where the mean size is within the margin. Agreement between methods doesn't show that they're right.", "quantities": [{"quantity": "the barrier from the lowest earlier minimum on the surface to the saddle, in eV", "methods_and_checks": ["A model of a step in thermal atomic layer etching. Materials and reagents are varied systematically, so this pair needn't be a known or workable etch. A star marks what is bound to the surface. Each gas is the one written molecule, though some would condense or form dimers, as those of Al and Ga do strongly. Plane-wave PAW DFT on slabs in the DFT code, with no zero-point terms. A learned potential proposed the structures, r²SCAN+rVV10 converged them, and any other method is a single point on those. This sort of step hasn't been checked against measurements on surfaces. RPBE has no dispersion term, so can put a state that dispersion binds, as it does a large adsorbed molecule, far too high. The methods' agreement is therefore also counted without it. A search with twice the effort and another seed led DFT to a highest saddle or a product over 0.1 eV lower in 8 of 28 repeated cases (by up to 1.19 eV), and to another sort of outcome in 3. On bare oxides alone, it found a lower one in 4 of 7. Products in which the halogen has also taken the site of one of the surface's O weren't sought, so the series leave out the few that turned up. "], "members": [{"member": "CCl₄", "note": "O* + CCl₄ → O–CCl₃* + Cl*. C goes to a bridging O of the same Ga atom. On its way CCl₃ is held as a cation, with a Bader charge of +0.6. It's on the prepared surface, which can rebuild to a lower form. The gap all but closes on the way. Its own record lists a doubt.", "r²SCAN+rVV10": 0.43, "HSE06-D3(BJ)": 0.62, "rev-vdW-DF2": 0.39, "RPBE": 0.34}, {"member": "COCl₂", "note": "O* + COCl₂ → O–COCl* + Cl*. C goes to a bridging O of the same Ga atom. It's on the prepared surface, which can rebuild to a lower form.", "r²SCAN+rVV10": 0.26, "HSE06-D3(BJ)": 0.33, "rev-vdW-DF2": 0.23, "RPBE": 0.36, "ωB97M-V": 0.38}], "agreement": {"margin": 0.03, "all methods but RPBE": {"on_each_member's_sign": {"agree": 2, "disagree": 0}, "on_each_pair's_order": {"agree": 1, "disagree": 0}}, "all methods": {"on_each_member's_sign": {"agree": 2, "disagree": 0}, "on_each_pair's_order": {"agree": 0, "disagree": 0, "too_close_to_tell": 1}}, "HSE06-D3(BJ) against r²SCAN+rVV10": {"on_each_member's_sign": {"agree": 2, "disagree": 0}, "on_each_pair's_order": {"agree": 1, "disagree": 0}, "mean_difference": 0.13, "mean_absolute_difference_as_percent_of_the_mean_size": 37.7, "mean_absolute_difference_in_changes_between_members_as_percent_of_their_mean_size": 70.6}, "rev-vdW-DF2 against r²SCAN+rVV10": {"on_each_member's_sign": {"agree": 2, "disagree": 0}, "on_each_pair's_order": {"agree": 1, "disagree": 0}, "mean_difference": -0.035, "mean_absolute_difference_as_percent_of_the_mean_size": 10.1, "mean_absolute_difference_in_changes_between_members_as_percent_of_their_mean_size": 5.9}, "RPBE against r²SCAN+rVV10": {"on_each_member's_sign": {"agree": 2, "disagree": 0}, "on_each_pair's_order": {"agree": 0, "disagree": 0, "too_close_to_tell": 1}, "mean_difference": 0.005, "mean_absolute_difference_as_percent_of_the_mean_size": 27.5, "mean_absolute_difference_in_changes_between_members_as_percent_of_their_mean_size": 111.8}}}, {"quantity": "the largest rise on the whole way from the reactants to the products, any desorption included, in eV", "methods_and_checks": ["A model of a step in thermal atomic layer etching. Materials and reagents are varied systematically, so this pair needn't be a known or workable etch. A star marks what is bound to the surface. Each gas is the one written molecule, though some would condense or form dimers, as those of Al and Ga do strongly. Plane-wave PAW DFT on slabs in the DFT code, with no zero-point terms. A learned potential proposed the structures, r²SCAN+rVV10 converged them, and any other method is a single point on those. This sort of step hasn't been checked against measurements on surfaces. RPBE has no dispersion term, so can put a state that dispersion binds, as it does a large adsorbed molecule, far too high. The methods' agreement is therefore also counted without it. A search with twice the effort and another seed led DFT to a highest saddle or a product over 0.1 eV lower in 8 of 28 repeated cases (by up to 1.19 eV), and to another sort of outcome in 3. On bare oxides alone, it found a lower one in 4 of 7. Products in which the halogen has also taken the site of one of the surface's O weren't sought, so the series leave out the few that turned up. "], "members": [{"member": "CCl₄", "note": "O* + CCl₄ → O–CCl₃* + Cl*. C goes to a bridging O of the same Ga atom. On its way CCl₃ is held as a cation, with a Bader charge of +0.6. It's on the prepared surface, which can rebuild to a lower form. The gap all but closes on the way. Its own record lists a doubt.", "r²SCAN+rVV10": 0.43, "HSE06-D3(BJ)": 0.62, "rev-vdW-DF2": 0.39, "RPBE": 0.61}, {"member": "COCl₂", "note": "O* + COCl₂ → O–COCl* + Cl*. C goes to a bridging O of the same Ga atom. It's on the prepared surface, which can rebuild to a lower form.", "r²SCAN+rVV10": 0.26, "HSE06-D3(BJ)": 0.33, "rev-vdW-DF2": 0.23, "RPBE": 0.47, "ωB97M-V": 0.38}], "agreement": {"margin": 0.03, "all methods but RPBE": {"on_each_member's_sign": {"agree": 2, "disagree": 0}, "on_each_pair's_order": {"agree": 1, "disagree": 0}}, "all methods": {"on_each_member's_sign": {"agree": 2, "disagree": 0}, "on_each_pair's_order": {"agree": 1, "disagree": 0}}, "HSE06-D3(BJ) against r²SCAN+rVV10": {"on_each_member's_sign": {"agree": 2, "disagree": 0}, "on_each_pair's_order": {"agree": 1, "disagree": 0}, "mean_difference": 0.13, "mean_absolute_difference_as_percent_of_the_mean_size": 37.7, "mean_absolute_difference_in_changes_between_members_as_percent_of_their_mean_size": 70.6}, "rev-vdW-DF2 against r²SCAN+rVV10": {"on_each_member's_sign": {"agree": 2, "disagree": 0}, "on_each_pair's_order": {"agree": 1, "disagree": 0}, "mean_difference": -0.035, "mean_absolute_difference_as_percent_of_the_mean_size": 10.1, "mean_absolute_difference_in_changes_between_members_as_percent_of_their_mean_size": 5.9}, "RPBE against r²SCAN+rVV10": {"on_each_member's_sign": {"agree": 2, "disagree": 0}, "on_each_pair's_order": {"agree": 1, "disagree": 0}, "mean_difference": 0.195, "mean_absolute_difference_as_percent_of_the_mean_size": 56.5, "mean_absolute_difference_in_changes_between_members_as_percent_of_their_mean_size": 17.6}}}, {"quantity": "the saddle's energy from the gas, in eV", "methods_and_checks": ["A model of a step in thermal atomic layer etching. Materials and reagents are varied systematically, so this pair needn't be a known or workable etch. A star marks what is bound to the surface. Each gas is the one written molecule, though some would condense or form dimers, as those of Al and Ga do strongly. Plane-wave PAW DFT on slabs in the DFT code, with no zero-point terms. A learned potential proposed the structures, r²SCAN+rVV10 converged them, and any other method is a single point on those. This sort of step hasn't been checked against measurements on surfaces. RPBE has no dispersion term, so can put a state that dispersion binds, as it does a large adsorbed molecule, far too high. The methods' agreement is therefore also counted without it. A search with twice the effort and another seed led DFT to a highest saddle or a product over 0.1 eV lower in 8 of 28 repeated cases (by up to 1.19 eV), and to another sort of outcome in 3. On bare oxides alone, it found a lower one in 4 of 7. Products in which the halogen has also taken the site of one of the surface's O weren't sought, so the series leave out the few that turned up. "], "members": [{"member": "CCl₄", "note": "O* + CCl₄ → O–CCl₃* + Cl*. C goes to a bridging O of the same Ga atom. On its way CCl₃ is held as a cation, with a Bader charge of +0.6. It's on the prepared surface, which can rebuild to a lower form. The gap all but closes on the way. Its own record lists a doubt.", "r²SCAN+rVV10": -0.49, "HSE06-D3(BJ)": -0.24, "rev-vdW-DF2": -0.32, "RPBE": 0.61}, {"member": "COCl₂", "note": "O* + COCl₂ → O–COCl* + Cl*. C goes to a bridging O of the same Ga atom. It's on the prepared surface, which can rebuild to a lower form.", "r²SCAN+rVV10": -0.76, "HSE06-D3(BJ)": -0.6, "rev-vdW-DF2": -0.52, "RPBE": 0.47, "ωB97M-V": -0.63}], "agreement": {"margin": 0.03, "all methods but RPBE": {"on_each_member's_sign": {"agree": 2, "disagree": 0}, "on_each_pair's_order": {"agree": 1, "disagree": 0}}, "all methods": {"on_each_member's_sign": {"agree": 0, "disagree": 2}, "on_each_pair's_order": {"agree": 1, "disagree": 0}}, "HSE06-D3(BJ) against r²SCAN+rVV10": {"on_each_member's_sign": {"agree": 2, "disagree": 0}, "on_each_pair's_order": {"agree": 1, "disagree": 0}, "mean_difference": 0.205, "mean_absolute_difference_as_percent_of_the_mean_size": 32.8, "mean_absolute_difference_in_changes_between_members_as_percent_of_their_mean_size": 33.3}, "rev-vdW-DF2 against r²SCAN+rVV10": {"on_each_member's_sign": {"agree": 2, "disagree": 0}, "on_each_pair's_order": {"agree": 1, "disagree": 0}, "mean_difference": 0.205, "mean_absolute_difference_as_percent_of_the_mean_size": 32.8, "mean_absolute_difference_in_changes_between_members_as_percent_of_their_mean_size": 25.9}, "RPBE against r²SCAN+rVV10": {"on_each_member's_sign": {"agree": 0, "disagree": 2}, "on_each_pair's_order": {"agree": 1, "disagree": 0}, "mean_difference": 1.17, "mean_absolute_difference_as_percent_of_the_mean_size": 186.4, "mean_absolute_difference_in_changes_between_members_as_percent_of_their_mean_size": 48.1}}}, {"quantity": "the adsorption energy, in eV", "methods_and_checks": ["A model of a step in thermal atomic layer etching. Materials and reagents are varied systematically, so this pair needn't be a known or workable etch. A star marks what is bound to the surface. Each gas is the one written molecule, though some would condense or form dimers, as those of Al and Ga do strongly. Plane-wave PAW DFT on slabs in the DFT code, with no zero-point terms. A learned potential proposed the structures, r²SCAN+rVV10 converged them, and any other method is a single point on those. This sort of step hasn't been checked against measurements on surfaces. RPBE has no dispersion term, so can put a state that dispersion binds, as it does a large adsorbed molecule, far too high. The methods' agreement is therefore also counted without it. A search with twice the effort and another seed led DFT to a highest saddle or a product over 0.1 eV lower in 8 of 28 repeated cases (by up to 1.19 eV), and to another sort of outcome in 3. On bare oxides alone, it found a lower one in 4 of 7. Products in which the halogen has also taken the site of one of the surface's O weren't sought, so the series leave out the few that turned up. "], "members": [{"member": "CCl₄", "note": "O* + CCl₄ → O–CCl₃* + Cl*. It's on the prepared surface, which can rebuild to a lower form. The gap all but closes on the way. Its own record lists a doubt.", "r²SCAN+rVV10": -0.92, "HSE06-D3(BJ)": -0.86, "rev-vdW-DF2": -0.71, "RPBE": 0.27}, {"member": "COCl₂", "note": "O* + COCl₂ → O–COCl* + Cl*. It's on the prepared surface, which can rebuild to a lower form.", "r²SCAN+rVV10": -1.02, "HSE06-D3(BJ)": -0.92, "rev-vdW-DF2": -0.75, "RPBE": 0.11, "ωB97M-V": -1.01}], "agreement": {"margin": 0.03, "all methods but RPBE": {"on_each_member's_sign": {"agree": 2, "disagree": 0}, "on_each_pair's_order": {"agree": 1, "disagree": 0}}, "all methods": {"on_each_member's_sign": {"agree": 0, "disagree": 2}, "on_each_pair's_order": {"agree": 1, "disagree": 0}}, "HSE06-D3(BJ) against r²SCAN+rVV10": {"on_each_member's_sign": {"agree": 2, "disagree": 0}, "on_each_pair's_order": {"agree": 1, "disagree": 0}, "mean_difference": 0.08, "mean_absolute_difference_as_percent_of_the_mean_size": 8.2, "mean_absolute_difference_in_changes_between_members_as_percent_of_their_mean_size": 40.0}, "rev-vdW-DF2 against r²SCAN+rVV10": {"on_each_member's_sign": {"agree": 2, "disagree": 0}, "on_each_pair's_order": {"agree": 1, "disagree": 0}, "mean_difference": 0.24, "mean_absolute_difference_as_percent_of_the_mean_size": 24.7, "mean_absolute_difference_in_changes_between_members_as_percent_of_their_mean_size": 60.0}, "RPBE against r²SCAN+rVV10": {"on_each_member's_sign": {"agree": 0, "disagree": 2}, "on_each_pair's_order": {"agree": 1, "disagree": 0}, "mean_difference": 1.16, "mean_absolute_difference_as_percent_of_the_mean_size": 119.6, "mean_absolute_difference_in_changes_between_members_as_percent_of_their_mean_size": 60.0}}}, {"quantity": "the reaction energy, in eV", "methods_and_checks": ["A model of a step in thermal atomic layer etching. Materials and reagents are varied systematically, so this pair needn't be a known or workable etch. A star marks what is bound to the surface. Each gas is the one written molecule, though some would condense or form dimers, as those of Al and Ga do strongly. Plane-wave PAW DFT on slabs in the DFT code, with no zero-point terms. A learned potential proposed the structures, r²SCAN+rVV10 converged them, and any other method is a single point on those. This sort of step hasn't been checked against measurements on surfaces. RPBE has no dispersion term, so can put a state that dispersion binds, as it does a large adsorbed molecule, far too high. The methods' agreement is therefore also counted without it. A search with twice the effort and another seed led DFT to a highest saddle or a product over 0.1 eV lower in 8 of 28 repeated cases (by up to 1.19 eV), and to another sort of outcome in 3. On bare oxides alone, it found a lower one in 4 of 7. Products in which the halogen has also taken the site of one of the surface's O weren't sought, so the series leave out the few that turned up. "], "members": [{"member": "CCl₄", "note": "O* + CCl₄ → O–CCl₃* + Cl*. In its product 2 of the slab's own bonds to O have also parted. It's on the prepared surface, which can rebuild to a lower form. The gap all but closes on the way. It's to the product of this one path. Its own record lists a doubt.", "r²SCAN+rVV10": -2.99, "HSE06-D3(BJ)": -3.12, "rev-vdW-DF2": -2.71, "RPBE": -2.12}, {"member": "COCl₂", "note": "O* + COCl₂ → O–COCl* + Cl*. It's on the prepared surface, which can rebuild to a lower form. It's to the lowest product that was found, and not the path's own.", "r²SCAN+rVV10": -3.81, "HSE06-D3(BJ)": -3.9, "rev-vdW-DF2": -3.29, "RPBE": -2.49, "ωB97M-V": -3.89}], "agreement": {"margin": 0.03, "all methods but RPBE": {"on_each_member's_sign": {"agree": 2, "disagree": 0}, "on_each_pair's_order": {"agree": 1, "disagree": 0}}, "all methods": {"on_each_member's_sign": {"agree": 2, "disagree": 0}, "on_each_pair's_order": {"agree": 1, "disagree": 0}}, "HSE06-D3(BJ) against r²SCAN+rVV10": {"on_each_member's_sign": {"agree": 2, "disagree": 0}, "on_each_pair's_order": {"agree": 1, "disagree": 0}, "mean_difference": -0.11, "mean_absolute_difference_as_percent_of_the_mean_size": 3.2, "mean_absolute_difference_in_changes_between_members_as_percent_of_their_mean_size": 4.9}, "rev-vdW-DF2 against r²SCAN+rVV10": {"on_each_member's_sign": {"agree": 2, "disagree": 0}, "on_each_pair's_order": {"agree": 1, "disagree": 0}, "mean_difference": 0.4, "mean_absolute_difference_as_percent_of_the_mean_size": 11.8, "mean_absolute_difference_in_changes_between_members_as_percent_of_their_mean_size": 29.3}, "RPBE against r²SCAN+rVV10": {"on_each_member's_sign": {"agree": 2, "disagree": 0}, "on_each_pair's_order": {"agree": 1, "disagree": 0}, "mean_difference": 1.09, "mean_absolute_difference_as_percent_of_the_mean_size": 32.2, "mean_absolute_difference_in_changes_between_members_as_percent_of_their_mean_size": 54.9}}}]}